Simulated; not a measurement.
{"property": "how strain changes a point defect's energies", "host": "silicon", "formula": "Si", "defect": "an interstitial Mg", "symbol": "Mg_i", "method": "Plane-wave PAW DFT, in a supercell of 256 sites with one k-point away from Γ, Gaussian smearing of 0.01 eV and no symmetry, at 0 K and without vibrations, dispersion or spin–orbit coupling. Each charge starts from its own lowest site, structure and spin, which a search of many sites, rebonded shapes and random moves had found in r²SCAN and HSE06, without strain. HSE06 relaxed the atoms to 0.005 eV/Å without strain, and to 0.01 at each strain of the series. DD-r²SCAN and r²SCAN each moved the atoms again, without strain. Each method has its own lattice and elastic constants, and its cutoff's middle is 390 eV in HSE06, 450 eV in DD-r²SCAN and 450 eV in r²SCAN. DD-r²SCAN is a dielectric-dependent global hybrid on r²SCAN, whose 8.5% of exact exchange is the inverse of r²SCAN's optical permittivity. G₀W₀ gives only the slope of the host's gap, on r²SCAN's orbitals and lattice and among 6×6×6 k-points, and warned that its gap or screening isn't converged. Each relaxed cell was searched for lower electronic states, with an open shell's net spin held. A strained one starts from the unstrained structure and magnetic order, so another form may come lower under strain. Dipoles come from the stress less the perfect supercell's, averaged over the defect's own symmetry. Charged formation energies have Kumagai and Oba's correction, with r²SCAN's static permittivity and its slope in the strain. Their dipoles take the band edge's own slope, in place of the program's estimated offset.", "known_error": "Against measurements, and as a share of their mean size, HSE06 missed the volumes of 12 dopants in Si, Ge, GaAs and diamond by 20% on average, the pressure shifts of 16 levels in Si, Ge, GaAs and InP by 19%, and the traceless dipoles of 6 defects in Si and diamond by 26%, with every clear sign right. Most of those levels' shifts are largely the band's own. No other host was checked, and so no oxide or nitride.", "definitions": "Strain and stress are positive in tension. The conventional cell's a lies along x and its b in the plane of x and y, and tensors are listed as xx, yy, zz, yz, xz and xy. The elastic dipole is minus the formation energy's slope in the strain, with the atoms' chemical potentials fixed. The relaxation volume is that energy's slope in the pressure, where 1 Å³ is 6.24 meV/GPa. It's the crystal's change of volume at a fixed number of sites. An atom's listed neighbours are only its nearest, and may leave out bonds that are over about a tenth longer. A charged defect's values depend on where its electrons go, and have the Fermi level tied to the valence band's top unless they name the conduction band. Where a strain splits either edge, dipoles and slopes take its mean, while the series takes the highest valence state and the lowest conduction one. Under biaxial strain the crystal is a film on the named plane with a free face, and under uniaxial stress a bar along the named direction with free sides, both by linear elasticity.", "notes": ["In HSE06 the charge 0 has a carrier that is only weakly bound, and spreads over many atoms. Its dipole's shape and axis may follow the supercell and its k-point, so those, its slopes and its series away from pure pressure are unreliable in every method."], "host_crystal": {"space_group": "Fd-3m", "a_b_c_Å": {"HSE06": [5.439, 5.439, 5.439], "DD-r²SCAN": [5.438, 5.438, 5.438], "r²SCAN": [5.444, 5.444, 5.444]}, "volume_per_atom_Å3": {"HSE06": 20.11, "DD-r²SCAN": 20.1, "r²SCAN": 20.17}, "bulk_modulus_GPa": {"HSE06": 98, "DD-r²SCAN": 99, "r²SCAN": 97}, "elastic_constants_in_HSE06_GPa": {"C11": 169, "C12": 63, "C44": 81}, "band_gap_eV": {"HSE06": 1.14, "DD-r²SCAN": 1.13, "r²SCAN": 0.77}, "gap_under_pressure_meV_per_GPa": {"HSE06": -17.8, "DD-r²SCAN": -17.0, "r²SCAN": -17.7, "G₀W₀": -15.4}, "dipole_to_add_per_unit_charge_for_the_conduction_band_in_HSE06_eV": [-1.7, -1.7, -1.7, 0.0, 0.0, 0.0]}, "states": [{"charge": 2, "net_spin_μB": 0, "structure_in_HSE06": {"point_group_within_0.04_Å": "-43m", "in_words": "One Mg lies between the sites, with 4 Si at 2.50 Å and 6 Si at 2.78 Å.", "nearest_atoms_Å": ["Mg 0.00 0.00 0.00", "Si -1.45 -1.44 -1.45", "Si 1.44 -1.44 1.44", "Si 1.44 1.45 -1.45", "Si -1.45 1.45 1.44", "Si 0.00 0.00 2.78", "Si 0.00 -2.78 0.00", "Si 0.00 0.00 -2.78", "Si 2.78 0.00 0.00", "Si 0.00 2.78 0.00", "Si -2.78 0.00 0.00"]}, "Bader_charges_and_volumes_in_HSE06": "Mg +1.62 e and 5.2 Å³", "elastic_dipole_eV": {"HSE06": [8.4, 8.4, 8.4, 0.0, 0.0, 0.0], "DD-r²SCAN": [8.5, 8.5, 8.5, 0.0, 0.0, 0.0], "r²SCAN": [8.5, 8.5, 8.5, 0.0, 0.0, 0.0]}, "relaxation_volume_Å3": {"HSE06": 13.8, "DD-r²SCAN": 13.8, "r²SCAN": 14.1}, "relaxation_volume_with_the_Fermi_level_at_the_conduction_band_Å3": {"HSE06": 8.1, "DD-r²SCAN": 8.4, "r²SCAN": 8.4}, "slopes_of_the_formation_energy": {"meV_per_%_of_biaxial_strain": {"(0 0 1)": {"HSE06": -106, "DD-r²SCAN": -108, "r²SCAN": -108}}, "meV_per_%_of_strain_under_uniaxial_stress": {"[1 1 0]": {"HSE06": -50, "DD-r²SCAN": -51, "r²SCAN": -51}}}}, {"charge": 1, "net_spin_μB": 1, "structure_in_HSE06": {"point_group_within_0.04_Å": "-43m", "in_words": "One Mg lies between the sites, with 4 Si at 2.50 Å and 6 Si at 2.77 Å.", "nearest_atoms_Å": ["Mg 0.00 0.00 0.00", "Si -1.44 1.45 -1.45", "Si 1.45 1.44 1.44", "Si -1.44 -1.45 1.45", "Si 1.45 -1.44 -1.44", "Si 0.00 2.77 0.00", "Si 0.00 0.00 2.77", "Si 0.00 0.00 -2.77", "Si 0.00 -2.77 0.00", "Si 2.77 0.00 0.00", "Si -2.77 0.00 0.00"]}, "Bader_charges_and_volumes_in_HSE06": "Mg +1.57 e and 5.4 Å³", "elastic_dipole_eV": {"HSE06": [7.5, 7.5, 7.5, 0.0, 0.0, 0.0], "DD-r²SCAN": [7.5, 7.5, 7.5, 0.0, 0.0, 0.0], "r²SCAN": [7.4, 7.4, 7.4, 0.0, 0.0, 0.0]}, "relaxation_volume_Å3": {"HSE06": 12.2, "DD-r²SCAN": 12.2, "r²SCAN": 12.3}, "relaxation_volume_with_the_Fermi_level_at_the_conduction_band_Å3": {"HSE06": 9.4, "DD-r²SCAN": 9.4, "r²SCAN": 9.4}, "slopes_of_the_formation_energy": {"meV_per_%_of_biaxial_strain": {"(0 0 1)": {"HSE06": -94, "DD-r²SCAN": -95, "r²SCAN": -94}}, "meV_per_%_of_strain_under_uniaxial_stress": {"[1 1 0]": {"HSE06": -44, "DD-r²SCAN": -44, "r²SCAN": -44}}}}, {"charge": 0, "net_spin_μB": 0, "structure_in_HSE06": {"point_group_within_0.04_Å": "-43m", "in_words": "One Mg lies between the sites, with 4 Si at 2.50 Å and 6 Si at 2.76 Å.", "nearest_atoms_Å": ["Mg 0.00 0.00 0.00", "Si -1.44 1.44 -1.44", "Si 1.44 1.44 1.44", "Si -1.44 -1.44 1.44", "Si 1.44 -1.44 -1.44", "Si 0.00 2.76 0.00", "Si 0.00 0.00 -2.76", "Si 2.76 0.00 0.00", "Si 0.00 0.00 2.76", "Si 0.00 -2.76 0.00", "Si -2.76 0.00 0.00"]}, "Bader_charges_and_volumes_in_HSE06": "Mg +1.54 e and 5.5 Å³", "elastic_dipole_eV": {"HSE06": [6.2, 6.2, 6.2, 0.0, 0.0, 0.0], "DD-r²SCAN": [6.2, 6.2, 6.2, 0.0, 0.0, 0.0], "r²SCAN": [6.1, 6.1, 6.1, 0.0, 0.0, 0.0]}, "relaxation_volume_Å3": {"HSE06": 10.2, "DD-r²SCAN": 10.1, "r²SCAN": 10.1}, "slopes_of_the_formation_energy": {"meV_per_%_of_biaxial_strain": {"(0 0 1)": {"HSE06": -78, "DD-r²SCAN": -79, "r²SCAN": -77}}, "meV_per_%_of_strain_under_uniaxial_stress": {"[1 1 0]": {"HSE06": -37, "DD-r²SCAN": -37, "r²SCAN": -36}}}}], "levels": [{"transition": "(+2/+1)", "above_the_valence_band_eV": {"HSE06": 0.91, "DD-r²SCAN": 0.85, "r²SCAN": 0.59}, "growth_of_its_distance_from_the_valence_band_meV_per_GPa": {"HSE06": -10, "DD-r²SCAN": -10, "r²SCAN": -11}, "growth_of_its_distance_from_the_conduction_band_meV_per_GPa": {"HSE06": -8, "DD-r²SCAN": -7, "r²SCAN": -6}}, {"transition": "(+1/0)", "notes": ["In HSE06 and r²SCAN it lies outside the gap."], "above_the_valence_band_eV": {"HSE06": 1.14, "DD-r²SCAN": 1.09, "r²SCAN": 0.82}, "growth_of_its_distance_from_the_valence_band_meV_per_GPa": {"HSE06": -13, "DD-r²SCAN": -13, "r²SCAN": -13}, "growth_of_its_distance_from_the_conduction_band_meV_per_GPa": {"HSE06": -5, "DD-r²SCAN": -4, "r²SCAN": -4}}], "agreement_of_the_methods": "Each of the defect's volumes and slopes has 3 methods. Of the 15 that aren't close to zero, they agree on every sign, and their range is a median 2% of the largest size. They agree on the order of the charges' volumes.", "series_in_HSE06": {"hydrostatic_pressure": {"volume_change_%": [-1.5, 0.0, 1.5], "pressure_GPa": [1.52, 0.0, -1.42], "band_gap_eV": [1.109, 1.136, 1.162], "charge_+2": {"change_in_formation_energy_meV": [129, 0, -124], "the_same_at_the_conduction_band_meV": [75, 0, -72], "mean_distance_from_Mg_to_its_10_nearest_Si_Å": [2.653, 2.666, 2.679]}, "charge_+1": {"change_in_formation_energy_meV": [114, 0, -111], "the_same_at_the_conduction_band_meV": [87, 0, -85], "mean_distance_from_Mg_to_its_10_nearest_Si_Å": [2.649, 2.662, 2.674]}, "charge_0": {"change_in_formation_energy_meV": [94, 0, -93], "mean_distance_from_Mg_to_its_10_nearest_Si_Å": [2.645, 2.658, 2.67]}, "(+2/+1)_above_the_valence_band_eV": [0.892, 0.908, 0.921], "(+1/0)_above_the_valence_band_eV": [1.124, 1.144, 1.162], "notes": ["At -1.5% and 0, (+1/0) lies in the conduction band, so the charge 0 isn't stable in the gap there, though the supercell holds it."]}, "biaxial_strain_on_(0 0 1)": {"strain_%": [-2.0, -1.0, 0.0, 1.0, 2.0], "stress_GPa": [-3.92, -1.9, 0.0, 1.8, 3.49], "volume_change_per_unit_strain": 1.26, "band_gap_eV": [0.89, 1.015, 1.136, 0.965, 0.799], "rise_of_the_valence_top_beyond_its_mean_slope_meV": [97, 46, 0, 86, 169], "what_spin–orbit_coupling_would_add_to_that_rise_meV": [0, 0, 0, -14, -16], "charge_+2": {"change_in_formation_energy_meV": [413, 200, 0, 67, 132], "the_same_at_the_conduction_band_meV": [-79, -42, 0, -275, -542], "mean_distance_from_Mg_to_its_10_nearest_Si_Å": [2.644, 2.655, 2.666, 2.677, 2.688]}, "charge_+1": {"change_in_formation_energy_meV": [232, 122, 0, -34, -103], "the_same_at_the_conduction_band_meV": [-14, 0, 0, -205, -440], "mean_distance_from_Mg_to_its_10_nearest_Si_Å": [2.641, 2.651, 2.662, 2.673, 2.685]}, "charge_0": {"change_in_formation_energy_meV": [33, 33, 0, -146, -362], "mean_distance_from_Mg_to_its_10_nearest_Si_Å": [2.638, 2.648, 2.658, 2.67, 2.682]}, "(+2/+1)_above_the_valence_band_eV": [0.727, 0.829, 0.908, 0.806, 0.672], "(+1/0)_above_the_valence_band_eV": [0.944, 1.055, 1.144, 1.031, 0.885], "notes": ["At -2%, -1%, 0, +1% and +2%, (+1/0) lies in the conduction band, so the charge 0 isn't stable in the gap there, though the supercell holds it."]}, "uniaxial_stress_along_[1 1 0]": {"strain_%": [-1.0, 0.0, 1.0], "stress_GPa": [-1.76, 0.0, 1.7], "volume_change_per_unit_strain": 0.59, "band_gap_eV": [1.027, 1.136, 1.048], "rise_of_the_valence_top_beyond_its_mean_slope_meV": [74, 0, 40], "what_spin–orbit_coupling_would_add_to_that_rise_meV": [-13, 0, -5], "charge_+2": {"change_in_formation_energy_meV": [198, 0, 30], "the_same_at_the_conduction_band_meV": [-20, 0, -146], "mean_distance_from_Mg_to_its_10_nearest_Si_Å": [2.661, 2.666, 2.671]}, "charge_+1": {"change_in_formation_energy_meV": [108, 0, -32], "the_same_at_the_conduction_band_meV": [-1, 0, -120], "mean_distance_from_Mg_to_its_10_nearest_Si_Å": [2.657, 2.662, 2.667]}, "charge_0": {"change_in_formation_energy_meV": [13, 0, -111], "mean_distance_from_Mg_to_its_10_nearest_Si_Å": [2.653, 2.658, 2.665]}, "(+2/+1)_above_the_valence_band_eV": [0.818, 0.908, 0.845], "(+1/0)_above_the_valence_band_eV": [1.049, 1.144, 1.065], "notes": ["At -1%, 0 and +1%, (+1/0) lies in the conduction band, so the charge 0 isn't stable in the gap there, though the supercell holds it."]}}, "run_times": ["HSE06 relaxation and search for lower states of the perfect supercell, in the DFT code (256 atoms): 30 s on one H200.", "HSE06 relaxation and search for lower states, in the DFT code, 3 runs (257 atoms): 39 to 61 s each on one H200.", "HSE06 relaxations and searches for lower states under strain of the perfect supercell, in the DFT code, 2 runs (256 atoms): 59 to 105 s each on one H100.", "HSE06 relaxations and searches for lower states under strain of the perfect supercell, in the DFT code (256 atoms): 61 s on one H200.", "HSE06 relaxations and searches for lower states under strain, in the DFT code, 3 runs (257 atoms): 240 to 337 s each on one H200.", "DD-r²SCAN relaxation and search for lower states of the perfect supercell, in the DFT code (256 atoms): 47 s on one H200.", "DD-r²SCAN relaxation and search for lower states, in the DFT code, 2 runs (257 atoms): 56 to 70 s each on one H200.", "DD-r²SCAN relaxation and search for lower states, in the DFT code (257 atoms): 89 s on one H100.", "r²SCAN relaxation and search for lower states of the perfect supercell, in the DFT code (256 atoms): 158 s on 16 vCPUs (AMD EPYC).", "r²SCAN relaxation and search for lower states, in the DFT code, 3 runs (257 atoms): 153 to 534 s each on 16 vCPUs (AMD EPYC)."]}